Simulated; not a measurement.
{"formula": "Fr3TlO2", "space_group": "P2_1/m", "property": "orbital make-up of the electronic states", "method": {"name": "r²SCAN+rVV10, with Löwdin's projections of the states", "program": "our DFT code", "known_error": "In our tests on 61 crystals, our DFT code and VASP agreed within 0.05 eV on a centre and 1 point on a share nine times in ten, but another choice of orbitals often changes a share by 10 to 60% of itself, and typically moves a centre by 0.1 eV, or by 0.3 for an early metal's d and 0.7 for a metal's p."}, "notes": ["Our DFT code projects the states on free atoms' orbitals, made orthogonal by Löwdin's method, and our own script averages over energy, so counts and shares are approximate.", "A shell's centre is the mean energy of the middle 80% of its filled states, over all its element's atoms, and its marks are the means around their 10% and 90% points. Its count includes its share of the bonds, so a formally empty shell has one too.", "What a shell has below the lowest energy that is counted, as in the 2s bands of N, O and F, is left out, so its count can be short.", "Energies are from the valence-band top, and states are counted down to −12 eV, or −17 for Tl 6s. A shell may have gaps between its marks, so its centre is a mean and needn't be a level. Weight in a distant band can pull a mark far out, and the centre too.", "The shares of the highest filled and the lowest empty state are means over any states that are degenerate with them. Those within 0.3 eV can differ, since a flatter band nearby can outweigh that state.", "The rest of the states lies in shells that aren't named, such as most elements' outer s, or in no orbital, as between the atoms. Most metals' empty p shells aren't projected on, so their neighbours' counts and shares take in part of that weight.", "These states are calculated without spin–orbit coupling, which would split Tl 6p.", "The remaining notes are on the crystal's structure and ground state.", "Nearly all the compounds of Fr from which the hull is built are copies of like elements' compounds, so a missing competing phase is likelier than usual.", "The gap in r²SCAN+rVV10 is typically 20 to 30% too narrow, by our tests."], "structure": {"cell": {"a": 7.019, "b": 4.22, "c": 13.464, "beta": 94.42}, "sites": [["Fr", "2e", 0.1521, 0.25, 0.2556], ["Fr", "2e", 0.7544, 0.25, 0.4812], ["Fr", "2e", 0.7558, 0.25, 0.9982], ["Tl", "2e", 0.2923, 0.25, 0.7601], ["O", "2e", 0.075, 0.25, 0.6302], ["O", "2e", 0.0778, 0.25, 0.873]], "relaxed_in": "r²SCAN+rVV10", "starting_structure": "a guess, made by putting other elements into another crystal's structure, with its cell estimated from like compounds, by learned potentials and a fit to DFT's volumes"}, "values": {"filled_shells": {"Tl 6s": {"electrons_per_atom": 1.6, "centre_eV": -4.61, "lower_mark_eV": -7.5, "upper_mark_eV": -1.0}, "Tl 6p": {"electrons_per_atom": 1.2, "centre_eV": -1.66, "lower_mark_eV": -7.2, "upper_mark_eV": -0.3}, "O 2p": {"electrons_per_atom": 5.2, "centre_eV": -1.04, "lower_mark_eV": -3.4, "upper_mark_eV": -0.4}}, "shares_within_0.3_eV_of_the_valence_band_top_percent": {"O 2p": 66, "Tl 6p": 12, "Tl 6s": 12, "the rest": 9}, "shares_within_0.3_eV_of_the_conduction_band_bottom_percent": {"Tl 6p": 68, "O 2p": 17, "Tl 6s": 1, "the rest": 14}, "shares_of_the_highest_filled_state_percent": {"O 2p": 66, "Tl 6s": 14, "Tl 6p": 11, "the rest": 8}, "shares_of_the_lowest_empty_state_percent": {"Tl 6p": 65, "O 2p": 24, "the rest": 11}}, "ground_state": {"method": "r²SCAN+rVV10", "program": "our DFT code", "energy_above_hull_meV_per_atom": 0, "magnetic_order": "none"}, "notes_on_the_results": {"notes": ["The remaining notes are on the crystal's structure and ground state.", "The crystal's relaxation began in space group P-1 with 12 atoms in the primitive cell, and ended within 0.03 Å of the higher symmetry of space group P2_1/m."]}, "run_times": {"this_property": ["Our DFT code, r²SCAN+rVV10 single point with density of states (12 atoms, 72 k-points, 520-point k-mesh for the density of states): 2.8 min on 16 vCPUs (Intel Xeon)."]}}